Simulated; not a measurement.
{"material": "amorphous Si₄₈Y₄₄Ta₈ oxynitride with 30% N", "family": "silicate, aluminate and oxynitride glasses", "design": {"Al": 0, "Mg": 0, "Sr": 0, "La": 0, "Y": 44, "Sc": 0, "Ta": 8, "Ti": 0, "nitrogen": 30}, "nominal_atomic_percent": {"Si": 18.59, "Y": 17.04, "Ta": 3.1, "O": 42.9, "N": 18.38}, "method": "One small cell of this glass, which a learned potential quenched from the melt. r²SCAN in the DFT code relaxed the atoms without spin, in a cell whose volume the potential had set, and HSE06 was run on the result. A gap lies between a cell's highest filled and lowest empty levels at Γ, so tail and defect states count. The formation energy is from the elements' crystals and O₂ and N₂ molecules, with no correction. The quench is many orders of magnitude faster than any real melt's, and the glass has no hydrogen or pores, so a deposited film may be denser or lighter. This composition may crystallise, unmix or lose nitrogen when it is really melted.", "check_against_measurements": "None of these values has been checked against measurements.", "atoms_in_the_cell": {"N": 15, "O": 34, "Si": 16, "Ta": 2, "Y": 13}, "shows_crystalline_order": false, "formation_energy_ev_per_atom": -2.71, "r2scan_gap_ev": 3.455, "hse06_gap_ev": 4.365, "relaxation": {"converged": true, "steps": 8, "energy_change_ev": -0.165, "largest_force_left_ev_per_angstrom": 0.047}, "structure_from_the_learned_potential": {"cubic_cell_side_angstrom": 10.192, "positions_angstrom": {"N": [[7.387, 3.426, 4.264], [10.039, 2.939, 5.414], [5.467, 9.046, 0.349], [7.011, 3.282, 1.696], [2.56, 2.427, 6.231], [3.35, 0.002, 4.787], [7.682, 2.879, 7.046], [4.775, 0.621, 7.065], [1.342, 1.51, 3.373], [3.936, 1.136, 9.744], [3.073, 9.849, 1.805], [6.653, 1.114, 9.242], [1.7, 4.341, 3.863], [3.85, 2.644, 2.008], [0.498, 6.628, 5.445]], "O": [[7.813, 9.065, 8.914], [0.419, 0.857, 6.935], [5.591, 4.807, 6.258], [9.304, 8.8, 6.322], [5.733, 0.867, 3.079], [8.055, 6.383, 6.356], [9.621, 3.168, 2.721], [9.787, 9.478, 3.153], [8.162, 0.951, 5.243], [9.654, 4.001, 10.167], [0.848, 3.198, 8.107], [5.335, 7.796, 5.233], [6.092, 7.826, 2.679], [2.35, 6.39, 0.058], [8.194, 5.508, 2.827], [4.799, 6.342, 0.893], [1.579, 2.197, 0.381], [2.183, 8.435, 6.364], [2.868, 8.807, 9.425], [0.746, 6.498, 2.6], [3.401, 3.968, 10.11], [2.79, 5.914, 6.988], [5.369, 7.242, 8.214], [0.867, 7.274, 8.279], [7.977, 9.909, 1.247], [0.477, 8.448, 0.45], [5.118, 3.055, 8.108], [4.92, 4.674, 3.465], [7.385, 7.051, 0.499], [4.509, 2.366, 4.742], [9.535, 1.484, 9.592], [6.727, 4.83, 8.669], [8.275, 7.683, 4.198], [2.903, 6.554, 3.971]], "Si": [[3.797, 1.327, 5.864], [0.63, 3.013, 3.854], [8.168, 3.911, 2.792], [1.561, 7.001, 6.806], [1.311, 6.003, 4.008], [6.975, 9.869, 10.11], [0.357, 2.81, 9.599], [9.1, 7.37, 5.586], [3.85, 9.729, 0.261], [5.134, 1.432, 8.508], [0.961, 2.389, 6.686], [8.292, 2.61, 5.473], [3.256, 2.448, 0.398], [6.363, 3.884, 7.342], [1.601, 7.708, 9.719], [5.919, 7.497, 1.067]], "Ta": [[3.178, 1.077, 3.109], [5.685, 2.819, 3.031]], "Y": [[3.151, 5.154, 1.891], [0.224, 0.305, 1.351], [7.703, 3.105, 9.791], [3.552, 4.378, 5.35], [6.597, 6.046, 4.509], [8.498, 0.469, 7.551], [4.126, 5.609, 8.907], [9.119, 7.371, 1.984], [7.538, 9.799, 3.549], [4.095, 8.338, 3.588], [0.809, 9.873, 5.092], [4.321, 8.614, 6.934], [7.462, 6.94, 8.419]]}}, "structure_relaxed_by_dft": {"cubic_cell_side_angstrom": 10.192, "positions_angstrom": {"N": [[7.382, 3.429, 4.272], [10.031, 2.927, 5.398], [5.474, 9.061, 0.336], [6.985, 3.249, 1.716], [2.541, 2.39, 6.167], [3.361, 0.007, 4.743], [7.682, 2.852, 7.055], [4.767, 0.591, 7.076], [1.28, 1.475, 3.342], [3.945, 1.14, 9.743], [3.077, 9.846, 1.794], [6.66, 1.126, 9.234], [1.706, 4.324, 3.847], [3.807, 2.647, 2.034], [0.511, 6.623, 5.457]], "O": [[7.809, 9.058, 8.92], [0.399, 0.871, 6.955], [5.617, 4.815, 6.264], [9.306, 8.792, 6.314], [5.741, 0.88, 3.067], [8.074, 6.377, 6.362], [9.609, 3.15, 2.698], [9.758, 9.469, 3.141], [8.172, 0.943, 5.238], [9.656, 4.042, 10.124], [0.864, 3.21, 8.084], [5.354, 7.799, 5.207], [6.132, 7.869, 2.671], [2.313, 6.367, 0.069], [8.176, 5.491, 2.805], [4.766, 6.406, 0.943], [1.574, 2.25, 0.371], [2.179, 8.465, 6.341], [2.891, 8.782, 9.439], [0.721, 6.492, 2.626], [3.468, 3.951, 10.089], [2.828, 5.986, 7.013], [5.39, 7.26, 8.221], [0.886, 7.304, 8.278], [7.972, 9.938, 1.241], [0.475, 8.44, 0.459], [5.109, 3.042, 8.074], [4.896, 4.688, 3.483], [7.369, 7.044, 0.495], [4.601, 2.373, 4.811], [9.525, 1.532, 9.59], [6.721, 4.817, 8.677], [8.304, 7.639, 4.192], [2.882, 6.543, 3.983]], "Si": [[3.82, 1.303, 5.851], [0.617, 3.004, 3.843], [8.152, 3.888, 2.797], [1.572, 7.034, 6.803], [1.307, 5.99, 4.02], [6.971, 9.885, 10.101], [0.356, 2.842, 9.572], [9.111, 7.358, 5.592], [3.862, 9.73, 0.25], [5.142, 1.433, 8.497], [0.949, 2.391, 6.674], [8.281, 2.605, 5.477], [3.253, 2.447, 0.404], [6.369, 3.871, 7.343], [1.603, 7.709, 9.73], [5.927, 7.524, 1.072]], "Ta": [[3.125, 1.063, 3.083], [5.676, 2.799, 3.057]], "Y": [[3.171, 5.083, 1.923], [0.191, 0.317, 1.357], [7.709, 3.128, 9.823], [3.556, 4.36, 5.368], [6.632, 6.002, 4.518], [8.473, 0.49, 7.565], [4.131, 5.658, 8.938], [9.116, 7.367, 2.004], [7.526, 9.795, 3.547], [4.108, 8.295, 3.576], [0.803, 9.909, 5.112], [4.315, 8.589, 6.919], [7.468, 6.93, 8.429]]}}, "run_times": ["a learned potential's quench at 7 K/ps in LAMMPS, 4 melts to a run, 4 runs (398 to 400 atoms): 4,417 to 4,590 s each on 4 vCPUs (AMD EPYC).", "a learned potential's quench of 6 small cells in LAMMPS (83 atoms): 324 s on 4 vCPUs (AMD EPYC).", "r²SCAN relaxation, 6 runs (80 to 83 atoms): 30 to 75 s each on 16 vCPUs (AMD EPYC, Intel Xeon).", "r²SCAN single point, 6 runs (80 to 83 atoms): 7 to 14 s each on 16 vCPUs (AMD EPYC, Intel Xeon).", "HSE06 single point, 6 runs (80 to 83 atoms): 18 to 26 s each on 16 vCPUs (AMD EPYC)."]}